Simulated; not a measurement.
{"property": "segregation of a dopant, solute or vacancy to a planar fault", "host": "ZnO", "host_structure": "wurtzite", "fault": "prismatic stacking fault on (1 1 -2 0), with a shift of 1/2[1 -1 0 1]", "guest": "interstitial H, at a charge of +1", "series": ["Interstitials at the prismatic stacking fault on (1 1 -2 0), with a shift of 1/2[1 -1 0 1] in wurtzite ZnO"], "definition": "A segregation energy is that of the cell with the guest at a site, less that with it at the reference, 10.6 Å from the fault's middle. A negative one means that the fault binds the guest. The cell has a uniform background of opposite charge, and no free carriers. The record is for this charge alone, which needn't be the stable one.", "method": "r²SCAN, with plane waves and PAW, in a fixed periodic cell of 240 sites, in which the faults lie 24 Å apart and the guest 10.4 Å from its images. The learned potential PET-MAD, which knows no charge, relaxed 47 starts, in the empty spheres and bonds near the fault and far from it. r²SCAN relaxed every atom from 36 starts, among them the potential's lowest forms, shaken and without symmetry. The plane waves faded out smoothly about a cutoff of 540 eV, with Gaussian smearing of 0.01 eV, and energies are taken to zero width. The k-mesh was 2×2×1, shifted off Γ. The DFT code's search for lower electronic states ran on each final structure, and included magnetic ones. HSE06 and PBEsol repeated the main sites as single points on r²SCAN's structures, at 510 and 510 eV. The structures were scaled by 0.999 for PBEsol, which brings the pure host to that functional's own volume. There is no spin–orbit coupling, and no vibration or temperature. Neighbours are listed out to 2.40 Å, or to 1.22 times the nearest one's distance if that is more.", "known_errors": "No segregation energy has been checked against a measurement. Wider or longer cells moved ten guests' energies by 0.003 eV (3%) on average, and at most by 0.019. A search with about three times the starts, and harder shakes, changed one of 32 cases drawn at random by over 0.01 eV: an interstitial H, by 0.08. None of those guests had a lone pair.", "segregation_energy_on_the_lowest_site_found_in_the_fault's_own_layers_eV": {"r2SCAN": -0.672, "HSE06": -0.679, "PBEsol": -0.638}, "agreement": "The methods agree on the sign. They span 0.041, or 6% of their mean size.", "sites": [{"height_ang": -0.4, "segregation_energy_eV": {"r2SCAN": -0.672, "HSE06": -0.679, "PBEsol": -0.638}, "r2SCAN": {"neighbours_ang": "1 O at 0.973, 1 Zn at 2.385", "bader_charge_e": 0.56, "gap_on_a_mesh_that_misses_the_band_edges_eV": 1.95}}, {"height_ang": -1.35, "segregation_energy_eV": {"r2SCAN": -0.416}, "r2SCAN": {"neighbours_ang": "1 O at 0.975, 1 O at 2.231, 1 Zn at 2.319, 1 Zn at 2.335, 1 Zn at 2.404", "bader_charge_e": 0.56, "gap_on_a_mesh_that_misses_the_band_edges_eV": 1.94}}, {"height_ang": -1.38, "segregation_energy_eV": {"r2SCAN": -0.398}, "r2SCAN": {"neighbours_ang": "1 O at 0.972, 1 Zn at 2.201, 1 O at 2.294, 1 Zn at 2.328, 1 Zn at 2.340", "bader_charge_e": 0.55, "gap_on_a_mesh_that_misses_the_band_edges_eV": 1.94}}, {"height_ang": -1.38, "segregation_energy_eV": {"r2SCAN": 0.136}, "r2SCAN": {"neighbours_ang": "1 O at 0.985, 1 O at 1.933, 1 Zn at 2.073, 1 Zn at 2.240, 1 Zn at 2.298", "bader_charge_e": 0.58, "gap_on_a_mesh_that_misses_the_band_edges_eV": 1.94}}, {"height_ang": -1.87, "segregation_energy_eV": {"r2SCAN": 0.165}, "r2SCAN": {"neighbours_ang": "1 O at 0.982, 1 O at 2.000, 1 Zn at 2.028, 1 Zn at 2.284, 1 Zn at 2.316", "bader_charge_e": 0.57, "gap_on_a_mesh_that_misses_the_band_edges_eV": 1.94}}, {"height_ang": -1.96, "segregation_energy_eV": {"r2SCAN": 0.029}, "r2SCAN": {"neighbours_ang": "1 O at 1.003, 1 O at 1.773, 1 Zn at 2.217", "bader_charge_e": 0.6, "gap_on_a_mesh_that_misses_the_band_edges_eV": 1.92}}, {"height_ang": -2.53, "segregation_energy_eV": {"r2SCAN": 0.113}, "r2SCAN": {"neighbours_ang": "1 O at 0.965, 1 Zn at 2.049, 1 Zn at 2.397", "bader_charge_e": 0.53, "gap_on_a_mesh_that_misses_the_band_edges_eV": 1.94}}, {"height_ang": -2.54, "segregation_energy_eV": {"r2SCAN": 0.188}, "r2SCAN": {"neighbours_ang": "1 O at 0.979, 1 Zn at 2.133, 1 Zn at 2.166, 1 O at 2.223, 1 O at 2.239, 1 Zn at 2.254", "bader_charge_e": 0.57, "gap_on_a_mesh_that_misses_the_band_edges_eV": 1.94}}, {"height_ang": -3.04, "segregation_energy_eV": {"r2SCAN": 0.18}, "r2SCAN": {"neighbours_ang": "1 O at 0.966, 1 Zn at 2.060, 1 Zn at 2.344, 1 Zn at 2.367", "bader_charge_e": 0.53, "gap_on_a_mesh_that_misses_the_band_edges_eV": 1.94}}, {"height_ang": -3.51, "segregation_energy_eV": {"r2SCAN": 0.009}, "r2SCAN": {"neighbours_ang": "1 O at 0.963, 1 Zn at 2.098", "bader_charge_e": 0.53, "gap_on_a_mesh_that_misses_the_band_edges_eV": 1.94}}, {"height_ang": -3.79, "segregation_energy_eV": {"r2SCAN": 0.138}, "r2SCAN": {"neighbours_ang": "1 O at 0.966, 1 Zn at 2.056, 1 Zn at 2.361, 1 Zn at 2.378", "bader_charge_e": 0.52, "gap_on_a_mesh_that_misses_the_band_edges_eV": 1.92}}, {"height_ang": -4.13, "segregation_energy_eV": {"r2SCAN": 0.139}, "r2SCAN": {"neighbours_ang": "1 O at 0.977, 1 Zn at 2.151, 1 Zn at 2.162, 1 O at 2.223, 1 Zn at 2.249, 1 O at 2.266", "bader_charge_e": 0.56, "gap_on_a_mesh_that_misses_the_band_edges_eV": 1.93}}, {"height_ang": -4.15, "segregation_energy_eV": {"r2SCAN": -0.004}, "r2SCAN": {"neighbours_ang": "1 O at 0.965, 1 Zn at 2.093", "bader_charge_e": 0.53, "gap_on_a_mesh_that_misses_the_band_edges_eV": 1.93}}, {"height_ang": -4.67, "segregation_energy_eV": {"r2SCAN": 0.144}, "r2SCAN": {"neighbours_ang": "1 O at 0.977, 2 Zn at 2.154, 1 O at 2.225, 1 O at 2.231, 1 Zn at 2.241", "bader_charge_e": 0.56, "gap_on_a_mesh_that_misses_the_band_edges_eV": 1.92}}, {"height_ang": -4.68, "segregation_energy_eV": {"r2SCAN": 0.123}, "r2SCAN": {"neighbours_ang": "1 O at 0.964, 1 Zn at 2.048, 1 Zn at 2.373", "bader_charge_e": 0.52, "gap_on_a_mesh_that_misses_the_band_edges_eV": 1.92}}, {"height_ang": -5.15, "segregation_energy_eV": {"r2SCAN": 0.119}, "r2SCAN": {"neighbours_ang": "1 O at 0.963, 1 Zn at 2.061", "bader_charge_e": 0.52, "gap_on_a_mesh_that_misses_the_band_edges_eV": 1.94}}, {"height_ang": -10.02, "segregation_energy_eV": {"r2SCAN": 0.129}, "r2SCAN": {"neighbours_ang": "1 O at 0.963, 1 Zn at 2.047, 1 Zn at 2.386", "bader_charge_e": 0.52, "gap_on_a_mesh_that_misses_the_band_edges_eV": 1.89}}, {"height_ang": -10.62, "role": "the reference", "stands_at_eV": 0.0, "r2SCAN": {"neighbours_ang": "1 O at 0.965, 1 Zn at 2.090", "bader_charge_e": 0.53, "gap_on_a_mesh_that_misses_the_band_edges_eV": 1.88}}, {"height_ang": -10.63, "segregation_energy_eV": {"r2SCAN": 0.219}, "r2SCAN": {"neighbours_ang": "1 O at 0.975, 2 Zn at 2.151, 1 Zn at 2.180, 1 Zn at 2.199, 2 O at 2.292, 1 O at 2.386", "bader_charge_e": 0.55, "gap_on_a_mesh_that_misses_the_band_edges_eV": 1.88}}, {"height_ang": -11.73, "segregation_energy_eV": {"r2SCAN": 0.147}, "r2SCAN": {"neighbours_ang": "1 O at 0.978, 1 Zn at 2.147, 1 Zn at 2.156, 1 O at 2.228, 1 O at 2.241, 1 Zn at 2.242", "bader_charge_e": 0.56, "gap_on_a_mesh_that_misses_the_band_edges_eV": 1.9}}, {"height_ang": 12.24, "segregation_energy_eV": {"r2SCAN": 0.152}, "r2SCAN": {"neighbours_ang": "1 O at 0.977, 2 Zn at 2.154, 2 O at 2.240, 1 Zn at 2.243", "bader_charge_e": 0.56, "gap_on_a_mesh_that_misses_the_band_edges_eV": 1.88}}], "clean_fault_r2SCAN": {"energy_mJ_per_m2": 522, "expansion_along_the_normal_ang": 0.215, "volume_for_each_site_ang3": 11.92}, "perfect_crystal_r2SCAN": {"space_group": "P6_3mc (186)", "unstrained_cell_to_which_the_indices_refer": {"a_ang": 3.236, "b_ang": 3.236, "c_ang": 5.212, "alpha": 90.0, "beta": 90.0, "gamma": 120.0}, "bulk_modulus_at_fixed_shape_and_sites_GPa": 150, "unstrained_gap_eV": 1.26}, "structures_r2SCAN": {"about": "The atoms are those nearest the guest, in Å from it, with z along the fault's normal.", "cell_ang": [[10.423, 0.0, 0.0], [0.0, 11.208, 0.0], [-2.606, 0.0, 24.482]], "at_a_height_of_-0.4_ang": ["H 0.000 0.000 0.000", "O -0.121 -0.918 -0.299", "Zn -0.955 -1.641 1.444", "Zn -0.906 -0.548 -2.183", "O -0.239 2.060 1.261", "Zn 1.889 -1.481 -0.518", "Zn -0.916 2.249 -0.607", "O -0.259 1.301 -2.162", "O -0.261 -0.658 2.946", "Zn 1.725 1.263 -2.162", "Zn 1.740 2.147 1.334", "O 2.385 -1.515 1.360", "O 2.357 2.118 -0.546", "O 2.343 -0.617 -2.152", "Zn -0.882 1.219 2.904", "Zn 1.716 -0.618 2.950", "O -2.886 -1.543 1.334", "O -2.865 2.127 -0.552", "O -2.853 -0.658 -2.115"], "at_the_reference": ["H 0.000 0.000 0.000", "O -0.965 0.008 -0.001", "Zn 2.090 0.017 -0.003", "Zn -1.449 -0.984 1.729", "Zn -1.448 -0.983 -1.733", "Zn -1.445 2.000 -0.002", "O 1.938 -0.935 1.645", "O 1.939 -0.935 -1.650", "O 1.941 1.921 -0.002", "O -0.718 -2.784 1.617", "O -0.718 -2.783 -1.621", "O -0.713 0.007 3.228", "O -0.712 0.008 -3.232", "O -0.716 2.809 1.608", "O -0.716 2.810 -1.612", "Zn 1.262 -2.794 1.623", "Zn 1.262 -2.795 -1.628", "Zn 1.267 0.018 3.250", "Zn 1.267 0.017 -3.255", "Zn 1.264 2.823 1.626", "Zn 1.264 2.823 -1.631"]}, "run_times": ["r²SCAN relaxation of the perfect crystal, in the DFT code (4 atoms): 13 s on 8 vCPUs (AMD EPYC).", "a search of a boundary's structures on the learned potential PET-MAD (60 atoms): 88 s on 16 vCPUs (AMD EPYC).", "r²SCAN relaxation of a fault, with single points of it and of the perfect crystal, in the DFT code (60 atoms): 965 s on 16 vCPUs (Intel Xeon).", "a search of a guest's sites and forms on the learned potential PET-MAD (240 atoms): 532 s on 16 vCPUs (AMD EPYC).", "r²SCAN runs of the wide cell without a guest, in the DFT code, 2 runs (240 atoms): 30 to 194 s each on 16 vCPUs (AMD EPYC, Intel Xeon).", "r²SCAN relaxation and single point of a guest at one site, in the DFT code, 36 runs (241 atoms): 410 to 1,624 s each on 16 vCPUs (AMD EPYC, Intel Xeon).", "HSE06 single points on r²SCAN's structures, in the DFT code (241 atoms): 2,633 s on 32 vCPUs (Intel Xeon).", "PBEsol search for the perfect crystal's volume, in the DFT code (4 atoms): 4 s on 8 vCPUs (AMD EPYC).", "PBEsol single points on r²SCAN's structures, in the DFT code, 2 runs (241 atoms): 350 to 363 s each on 16 vCPUs (Intel Xeon)."]}